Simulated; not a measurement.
{"material": "P6₃mc CdSe(11-20) on P4₂/nmc ZrO₂(001)", "family": "junctions of semiconductors and insulators", "design": {"substrate": "ZrO2 P4_2/nmc", "film": "CdSe", "fit": 1}, "method": "One abrupt interface between two stoichiometric slabs in vacuum, at 0 K, with the film strained to the substrate. Indices are on the axes of each space group's standard setting. Each crystal was relaxed beforehand in r²SCAN+rVV10 in VASP. The learned potential PET-MAD ranked its faces and endings, and with D3 chose the arrangement, and but for magnetic metals and some other magnets set the film's thinning and inner displacements and each slab's far face, which DFT holds as they are. r²SCAN+rVV10 in our DFT code (PAW, 480 eV, dipole correction) relaxed up to 6 Å on each side of the interface, and the same atoms of each slab alone, for up to three pairs of endings. The values are those of the pair with the highest work of separation less the cost of its two cuts, which is the potential's less what the bare slabs gain in DFT. Band edges are those of the unstrained bulk crystals in HSE06, plus any spin–orbit shift from r²SCAN in VASP, lined up by the atoms' potentials in each slab's middle, and followed to the interface along any field there.", "check_against_measurements": {"summary": "The valence offsets were compared with published measurements on 103 pairs, whatever face was measured, and the conduction offsets on 40, many of them derived from measured gaps. They were 0.91 and 0.93 eV off (root mean square). Half of the valence offsets were within 0.38 eV, but 19 missed by over 1 eV, and the worst by 3.9 eV. Sorted afterwards, those with a face that is said to be made neutral by a partly filled plane, or with a warning of a field, did no better than predicting no change, and those with a gap of over 6 eV were about 1.2 eV off. The work and the dipole are unchecked. About a fifth of the library was added after this comparison: most of its magnets, ordered alloys and semimetals, every crystal of over 24 atoms, and those with Pr, Nd or a noble gas.", "properties": {"valence offset": {"bar": "missed, with a mean error in a change of 0.92 eV, against a bar of 0.35 and 1.76 for predicting no change", "least_change_taken_as_resolved": "0.95 eV"}, "conduction offset": {"bar": "missed, with a mean error in a change of 0.70 eV, against a bar of 0.35 and 1.42 for predicting no change", "least_change_taken_as_resolved": "0.95 eV"}}}, "warnings": ["Nothing tests how far the two crystals would react in time, or whether this interface could be grown. Other faces, endings or oxygen contents can give very different values."], "substrate": {"formula": "ZrO2", "space_group": "P4_2/nmc", "lattice_lengths_A": [3.596, 3.596, 5.201], "face": "(001)", "cells_in_the_ending": 1, "outer_planes_before_relaxing": "O, Zr at 1.0 Å, O at 2.1 Å, O at 2.6 Å", "on_the_relaxed_bare_face": "each element's outermost atom lies at a depth of 0.0 Å for O and 0.9 Å for Zr", "hse06_gap_eV": 5.69, "r2scan_rvv10_gap_without_spin_orbit_coupling_eV": 4.58, "spin_orbit_coupling_included": true, "bare_ionisation_energy_eV": 8.89, "bare_electron_affinity_eV": 3.2}, "film": {"formula": "CdSe", "space_group": "P6_3mc", "lattice_lengths_A": [4.328, 4.328, 7.049], "face": "(11-20)", "cells_in_the_ending": 1, "outer_planes_before_relaxing": "Cd₂Se₂, Cd₂Se₂ at 2.2 Å", "on_the_relaxed_bare_face": "each element's outermost atom lies at a depth of 0.0 Å for Se and 0.7 Å for Cd", "note": "The lattice lengths are the unstrained crystal's, and the bare levels the strained film's.", "hse06_gap_eV": 1.46, "r2scan_rvv10_gap_without_spin_orbit_coupling_eV": 1.08, "spin_orbit_coupling_included": true, "bare_ionisation_energy_eV": 6.1, "bare_electron_affinity_eV": 4.65}, "fit": "1 cell of CdSe(11-20) on 4 of ZrO₂(001), with [0001] along [100], in 51.7 Å² and 128 atoms; the film is strained by +2.0% and −4.1% in the plane and +1.4% along its normal", "values": {"valence_offset_eV": 2.39, "conduction_offset_eV": -1.84, "work_of_separation_J_per_m2": 0.48, "shortest_distance_across_A": 2.31, "interface_dipole_eV": -0.39, "alignment": "straddling (type I), with the lower conduction edge in CdSe and the higher valence edge in CdSe"}, "standard_errors": {}, "definitions": {"valence_offset_eV": "The film's valence edge less the substrate's.", "conduction_offset_eV": "The film's conduction edge less the substrate's.", "work_of_separation_J_per_m2": "The energy to part the interface into two relaxed slabs, with the film still strained.", "shortest_distance_across_A": "The shortest distance between an atom of the substrate and one of the film.", "interface_dipole_eV": "How far joining raises the film's levels against the substrate's, from where a common vacuum level puts them."}, "search": ["the learned potential PET-MAD, with D3's dispersion, relaxed 32 placings, and has a work of separation of 0.51 J/m² for this one", "ZrO₂ ends, before relaxing and in one cell of its face, in O, Zr at 1.0 Å, O at 2.1 Å, O at 2.6 Å", "CdSe ends, before relaxing and in one cell of its face, in Cd₂Se₂, Cd₂Se₂ at 2.2 Å"], "other_endings": [], "bonding": "shortest distance across 2.31 Å (Cd–O, the film's atom first); contacts within 1.17 times their covalent radii and 0.7 Å of both atoms' shortest: Cd–O 3.9 per nm² at 2.31–2.32 Å, Se–Zr 3.9 per nm² at 2.87 Å", "structure": {"cell_A": [[7.192, 0.0, 0.0], [0.0, 7.192, 0.0], [0.0, 0.0, 56.0]], "symbols": "O Zr O O Zr O O Zr O O Zr O O Zr O O Zr O O Zr O O Zr O O Zr O O Zr O O Zr O O Zr O O Zr O O Zr O O Zr O O Zr O O Zr O O Zr O O Zr O O Zr O O Zr O O Zr O O Zr O O Zr O O Zr O O Zr O O Zr O O Zr O Cd Cd Se Se Cd Cd Se Se Cd Cd Se Se Cd Cd Se Se Cd Cd Se Se Cd Cd Se Se Cd Cd Se Se Cd Cd Se Se Cd Cd Se Se Cd Cd Se Se Cd Cd Se Se", "substrate_atoms": 84, "positions_from_the_learned_potential_A": [[1.78, 0.01, 7.09], [1.78, 1.8, 8.04], [7.18, 1.81, 8.98], [1.78, 0.01, 9.71], [7.17, 0.0, 10.68], [7.19, 1.8, 11.68], [1.8, 0.0, 12.29], [1.8, 1.8, 13.3], [0.0, 1.8, 14.34], [1.8, 0.0, 14.86], [0.0, 0.0, 15.9], [0.0, 1.8, 16.94], [1.8, 0.0, 17.46], [1.8, 1.8, 18.5], [0.01, 1.91, 19.47], [1.76, 0.0, 20.14], [7.19, 7.12, 21.15], [0.04, 1.79, 22.0], [1.48, 7.0, 22.93], [1.52, 1.76, 23.62], [7.04, 1.73, 24.67], [1.78, 3.6, 7.09], [1.78, 5.4, 8.04], [7.18, 5.4, 8.98], [1.78, 3.6, 9.71], [7.17, 3.6, 10.68], [7.19, 5.4, 11.68], [1.8, 3.6, 12.29], [1.8, 5.39, 13.3], [0.0, 5.39, 14.34], [1.8, 3.6, 14.86], [0.0, 3.6, 15.9], [0.0, 5.39, 16.94], [1.8, 3.6, 17.46], [1.8, 5.39, 18.5], [7.18, 5.4, 19.54], [1.82, 3.68, 20.14], [0.01, 3.59, 21.08], [6.77, 5.34, 22.09], [1.55, 3.73, 22.94], [1.54, 5.36, 24.08], [6.75, 5.38, 24.84], [5.38, 0.01, 7.09], [5.38, 1.8, 8.04], [3.58, 1.81, 8.98], [5.38, 0.01, 9.71], [3.58, 0.0, 10.68], [3.59, 1.8, 11.68], [5.39, 0.0, 12.29], [5.39, 1.8, 13.3], [3.6, 1.8, 14.34], [5.39, 0.0, 14.86], [3.6, 0.0, 15.9], [3.6, 1.8, 16.94], [5.39, 0.0, 17.46], [5.39, 1.8, 18.5], [3.59, 1.81, 19.54], [5.41, 0.08, 20.13], [3.61, 7.19, 21.09], [3.19, 1.75, 22.1], [5.16, 0.14, 22.89], [5.11, 1.76, 24.08], [3.13, 1.74, 24.84], [5.38, 3.6, 7.09], [5.38, 5.4, 8.04], [3.58, 5.4, 8.98], [5.38, 3.6, 9.71], [3.58, 3.6, 10.68], [3.59, 5.4, 11.68], [5.39, 3.6, 12.29], [5.39, 5.39, 13.3], [3.6, 5.39, 14.34], [5.39, 3.6, 14.86], [3.6, 3.6, 15.9], [3.6, 5.39, 16.94], [5.39, 3.6, 17.46], [5.39, 5.39, 18.5], [3.61, 5.5, 19.48], [5.36, 3.59, 20.14], [3.59, 3.52, 21.16], [3.62, 5.38, 22.01], [5.08, 3.41, 22.96], [5.13, 5.39, 23.62], [3.47, 5.48, 24.69], [6.63, 4.31, 48.22], [3.03, 2.76, 48.22], [1.83, 4.93, 48.91], [5.42, 2.14, 48.91], [6.22, 1.13, 46.63], [2.63, 5.95, 46.63], [1.72, 1.24, 46.53], [5.32, 5.84, 46.53], [6.26, 4.73, 44.32], [2.66, 2.35, 44.32], [1.72, 4.81, 44.39], [5.32, 2.26, 44.39], [6.23, 1.15, 42.17], [2.63, 5.92, 42.17], [1.7, 1.19, 42.17], [5.29, 5.88, 42.17], [6.23, 4.75, 39.98], [2.63, 2.32, 39.97], [1.7, 4.78, 39.97], [5.29, 2.29, 39.98], [6.23, 1.15, 37.78], [2.63, 5.92, 37.78], [1.7, 1.19, 37.78], [5.29, 5.88, 37.78], [6.23, 4.75, 35.59], [2.63, 2.32, 35.58], [1.7, 4.78, 35.58], [5.29, 2.29, 35.59], [6.23, 1.15, 33.39], [2.63, 5.92, 33.39], [1.7, 1.19, 33.39], [5.29, 5.88, 33.39], [6.23, 4.75, 31.19], [2.63, 2.32, 31.19], [1.69, 4.77, 31.22], [5.28, 2.3, 31.22], [6.26, 1.16, 29.05], [2.67, 5.91, 29.05], [1.69, 1.15, 29.02], [5.29, 5.92, 29.02], [6.3, 4.64, 26.97], [2.7, 2.44, 26.99], [1.67, 4.8, 26.92], [5.26, 2.28, 26.93]], "relaxed_positions_A": [[1.78, 0.01, 7.09], [1.78, 1.8, 8.04], [7.18, 1.81, 8.98], [1.78, 0.01, 9.71], [7.17, 0.0, 10.68], [7.19, 1.8, 11.68], [1.8, 0.0, 12.29], [1.8, 1.8, 13.3], [0.0, 1.8, 14.34], [1.8, 0.0, 14.86], [0.0, 0.0, 15.9], [0.0, 1.8, 16.94], [1.8, 0.0, 17.46], [1.8, 1.8, 18.5], [0.01, 1.88, 19.47], [1.76, -0.03, 20.13], [7.18, 7.12, 21.16], [0.07, 1.79, 22.0], [1.5, 6.98, 22.93], [1.54, 1.75, 23.61], [7.08, 1.7, 24.67], [1.78, 3.6, 7.09], [1.78, 5.4, 8.04], [7.18, 5.4, 8.98], [1.78, 3.6, 9.71], [7.17, 3.6, 10.68], [7.19, 5.4, 11.68], [1.8, 3.6, 12.29], [1.8, 5.39, 13.3], [0.0, 5.39, 14.34], [1.8, 3.6, 14.86], [0.0, 3.6, 15.9], [0.0, 5.39, 16.94], [1.8, 3.6, 17.46], [1.8, 5.39, 18.5], [7.18, 5.37, 19.53], [1.82, 3.65, 20.13], [0.01, 3.59, 21.08], [6.77, 5.33, 22.08], [1.58, 3.74, 22.94], [1.56, 5.35, 24.11], [6.76, 5.39, 24.83], [5.38, 0.01, 7.09], [5.38, 1.8, 8.04], [3.58, 1.81, 8.98], [5.38, 0.01, 9.71], [3.58, 0.0, 10.68], [3.59, 1.8, 11.68], [5.39, 0.0, 12.29], [5.39, 1.8, 13.3], [3.6, 1.8, 14.34], [5.39, 0.0, 14.86], [3.6, 0.0, 15.9], [3.6, 1.8, 16.94], [5.39, 0.0, 17.46], [5.39, 1.8, 18.5], [3.58, 1.78, 19.53], [5.41, 0.05, 20.12], [3.6, 7.18, 21.08], [3.18, 1.74, 22.08], [5.18, 0.14, 22.89], [5.14, 1.75, 24.11], [3.15, 1.7, 24.83], [5.38, 3.6, 7.09], [5.38, 5.4, 8.04], [3.58, 5.4, 8.98], [5.38, 3.6, 9.71], [3.58, 3.6, 10.68], [3.59, 5.4, 11.68], [5.39, 3.6, 12.29], [5.39, 5.39, 13.3], [3.6, 5.39, 14.34], [5.39, 3.6, 14.86], [3.6, 3.6, 15.9], [3.6, 5.39, 16.94], [5.39, 3.6, 17.46], [5.39, 5.39, 18.5], [3.61, 5.47, 19.47], [5.35, 3.56, 20.14], [3.59, 3.52, 21.16], [3.66, 5.37, 22.0], [5.09, 3.39, 22.98], [5.14, 5.38, 23.61], [3.49, 5.51, 24.68], [6.61, 4.29, 48.25], [3.02, 2.75, 48.24], [1.81, 4.92, 48.94], [5.41, 2.13, 48.93], [6.21, 1.11, 46.66], [2.61, 5.94, 46.66], [1.7, 1.22, 46.55], [5.3, 5.82, 46.56], [6.24, 4.71, 44.35], [2.65, 2.34, 44.35], [1.71, 4.8, 44.42], [5.3, 2.25, 44.41], [6.21, 1.14, 42.2], [2.62, 5.91, 42.2], [1.68, 1.17, 42.2], [5.28, 5.87, 42.2], [6.21, 4.73, 40.0], [2.62, 2.31, 40.0], [1.68, 4.77, 40.0], [5.28, 2.27, 40.0], [6.21, 1.14, 37.81], [2.62, 5.91, 37.81], [1.68, 1.17, 37.81], [5.28, 5.87, 37.81], [6.21, 4.73, 35.61], [2.62, 2.31, 35.61], [1.68, 4.77, 35.61], [5.28, 2.27, 35.61], [6.21, 1.14, 33.42], [2.62, 5.91, 33.42], [1.68, 1.17, 33.42], [5.28, 5.87, 33.42], [6.21, 4.75, 31.22], [2.62, 2.3, 31.22], [1.67, 4.76, 31.24], [5.27, 2.29, 31.24], [6.24, 1.16, 29.08], [2.65, 5.88, 29.07], [1.67, 1.12, 29.05], [5.28, 5.91, 29.04], [6.31, 4.67, 26.99], [2.71, 2.37, 27.0], [1.69, 4.74, 26.91], [5.28, 2.29, 26.93]], "largest_force_eV_per_A": 0.046}, "run_times": ["structure search with the learned potential PET-MAD and D3 (128 atoms): 229 s on 16 vCPUs (Intel Xeon).", "r²SCAN+rVV10 potentials and edges of a bulk crystal in our DFT code, 2 runs (4 to 6 atoms): 4 to 6 s each on 16 vCPUs (AMD EPYC).", "HSE06 band edges of a bulk crystal in our DFT code, 2 runs (4 to 6 atoms): 6 to 26 s each on 16 vCPUs (AMD EPYC, Intel Xeon).", "r²SCAN+rVV10 relaxation of a slab in our DFT code, 3 runs (44 to 128 atoms): 21 to 294 s each on 16 vCPUs (AMD EPYC, Intel Xeon).", "r²SCAN+rVV10 single point of a slab in our DFT code, 3 runs (44 to 128 atoms): 64 to 254 s each on 16 vCPUs (AMD EPYC, Intel Xeon)."]}